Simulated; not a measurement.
{"subject": "Segregation of Sb to the Σ11 (332)[1-10] symmetric tilt boundary of Mo (bcc)", "series": ["Guests at the Σ11 (332)[1-10] symmetric tilt boundary of Mo (bcc), in which the guest changes", "Sb at the grain boundaries of Mo (bcc), in which the boundary changes", "Sb at the Σ11 (332)[1-10] symmetric tilt boundary of bcc metals, in which the host changes"], "method": "Plane-wave PAW r²SCAN, at a cutoff of 450 eV, with no spin–orbit coupling, zero-point energy or entropy. The periodic cell has 152 sites and one guest for every 0.93 nm² of the boundary, 10.3 Å from its images. Its size is fixed, and its second boundary, whose atoms are held, is 13.0 Å away. The learned potential PET-MAD proposed forms at the boundary from 21 starts. r²SCAN relaxed 6 of those forms, mostly the likeliest to be lowest. The perfect crystal, in a cell of 128 sites, was searched likewise. The starts had the guest both on sites and in holes, and an atom that it replaces goes to the perfect crystal. A guest beside a vacancy wasn't tried, and a large one may lie lower there. Relaxations ran to 0.015 eV/Å, looser than the program's default, on 4 k-points with a Gaussian smearing of 0.25 eV. Each energy is a single point on 24 k-points, at a smearing of 0.15 eV, with a search for lower electronic states, extrapolated to no smearing. In those the program solves a few k-points and interpolates to the rest, which isn't its default, and the search's trials take a coarser mesh. The other cells' meshes are about as dense. The other methods are such single points on r²SCAN's lowest structures, scaled to their own volume of Mo: PBEsol (300 eV, lengths × 0.9932) and RPBE (300 eV, lengths × 1.008). Neighbours are an element's atoms up to 1.25 times as far as its nearest. A segregation energy is a form's energy less that of the guest's lowest form in the perfect crystal, so a negative one means that the boundary binds it. Whether the guest would dissolve or precipitate isn't tested.", "known_errors": "In our tests on 14 cases in metals, twice the area moved the lowest segregation energy by 0.04 eV on average (6% of the mean size, and at most 0.20 eV), and the change in the work of separation by 0.05 eV on average (5% of the mean size, and at most 0.39 eV). Harder searches on other potentials found a form over 0.05 eV lower, in the bulk or at the boundary, in none of 40 random cases, and on the faces in 1 of 40.", "lab_check": "This sort missed its lab check, of segregation energies in metals. Differences between guests' enthalpies in one metal were off by 0.43 eV, or 139% of their measured size. The median of three of our higher-energy boundaries stood for a polycrystal. Ours is the lowest site's energy at 0 K, while a measurement is made hot, and averages over many sites.", "clean_boundary": {"method": "r²SCAN", "crystal": "bcc", "sigma": 11, "disorientation_deg": 50.48, "energy_J_m2": 1.934, "excess_volume_A": 0.22, "work_of_separation_J_m2": 4.58, "roomiest_hole_radius_A": 2.0, "roomiest_hole_radius_in_the_bulk_A": 1.76, "repeat_in_coincidence_cells": 1, "found_by": "A search of 5,443 trials on interatomic potentials, ranked by the learned PET-MAD, varied the grains' slide, the boundary's number of atoms and its repeat, at the crystal's composition. r²SCAN relaxed the lowest candidates, and this is the lowest of those that ended soundly, or the simplest that ties with it. Another form lies within 3% of its energy."}, "in_the_perfect_crystal": [{"form": "in place of Mo", "r²SCAN": {"site_without_the_guest": {"neighbours": "14 Mo at a mean 2.91 Å", "Voronoi_volume_A3": 15.6}, "guest_to_neighbours_A": {"Mo": [2.79, 2.79, 2.79, 2.79, 2.8, 2.8, 2.8, 2.8, 3.15, 3.15, 3.15, 3.15, 3.15, 3.15]}, "guest_Voronoi_volume_A3": 16.5, "largest_move_of_the_host_A": 0.07, "guest_Bader_charge_e": -0.5}}], "at_the_boundary": [{"form": "in place of Mo, 1.0 Å from the plane (the roomiest site)", "such_places_per_nm2": 8.59, "r²SCAN": {"site_without_the_guest": {"neighbours": "13 Mo at a mean 2.99 Å", "Voronoi_volume_A3": 17.8}, "guest_to_neighbours_A": {"Mo": [2.76, 2.76, 2.86, 2.87, 2.88, 2.89, 2.98, 3.04, 3.14, 3.22, 3.31, 3.32, 3.43, 3.43]}, "guest_Voronoi_volume_A3": 18.6, "largest_move_of_the_host_A": 0.12, "guest_Bader_charge_e": -0.43, "segregation_energy_eV": -0.81}}, {"form": "in place of Mo, 2.5 Å from the plane", "such_places_per_nm2": 8.59, "r²SCAN": {"site_without_the_guest": {"neighbours": "13 Mo at a mean 2.91 Å", "Voronoi_volume_A3": 16.5}, "guest_to_neighbours_A": {"Mo": [2.78, 2.78, 2.86, 2.86, 2.86, 2.86, 2.87, 2.96, 3.04, 3.24, 3.33, 3.33, 3.39]}, "guest_Voronoi_volume_A3": 18.4, "largest_move_of_the_host_A": 0.68, "guest_Bader_charge_e": -0.45, "segregation_energy_eV": -0.67}}, {"form": "in place of Mo, 0.7 Å from the plane", "such_places_per_nm2": 8.59, "r²SCAN": {"site_without_the_guest": {"neighbours": "12 Mo at a mean 2.84 Å", "Voronoi_volume_A3": 15.6}, "guest_to_neighbours_A": {"Mo": [2.62, 2.69, 2.73, 2.81, 2.82, 2.89, 2.91, 3.01, 3.01, 3.03, 3.04, 3.19]}, "guest_Voronoi_volume_A3": 16.9, "largest_move_of_the_host_A": 0.15, "guest_Bader_charge_e": -0.61, "segregation_energy_eV": -0.54}}, {"form": "in place of Mo, 1.9 Å from the plane", "such_places_per_nm2": 8.59, "r²SCAN": {"site_without_the_guest": {"neighbours": "12 Mo at a mean 2.83 Å", "Voronoi_volume_A3": 15.5}, "guest_to_neighbours_A": {"Mo": [2.62, 2.69, 2.72, 2.82, 2.82, 2.82, 2.96, 2.98, 2.98, 3.07, 3.08, 3.26]}, "guest_Voronoi_volume_A3": 17.0, "largest_move_of_the_host_A": 0.6, "guest_Bader_charge_e": -0.58, "segregation_energy_eV": -0.43}}, {"form": "in place of Mo, 3.8 Å from the plane", "such_places_per_nm2": 8.59, "r²SCAN": {"site_without_the_guest": {"neighbours": "14 Mo at a mean 2.91 Å", "Voronoi_volume_A3": 15.8}, "guest_to_neighbours_A": {"Mo": [2.78, 2.78, 2.79, 2.81, 2.86, 2.86, 2.88, 2.88, 2.93, 3.22, 3.26, 3.26, 3.29, 3.36]}, "guest_Voronoi_volume_A3": 17.4, "largest_move_of_the_host_A": 0.68, "guest_Bader_charge_e": -0.47, "segregation_energy_eV": -0.29}}, {"form": "in place of Mo, 3.1 Å from the plane (the tightest site)", "such_places_per_nm2": 8.59, "r²SCAN": {"site_without_the_guest": {"neighbours": "12 Mo at a mean 2.85 Å", "Voronoi_volume_A3": 15.3}, "guest_to_neighbours_A": {"Mo": [2.69, 2.76, 2.78, 2.79, 2.79, 2.79, 2.81, 2.81, 3.09, 3.1, 3.12, 3.12, 3.3, 3.3]}, "guest_Voronoi_volume_A3": 16.3, "largest_move_of_the_host_A": 0.1, "guest_Bader_charge_e": -0.46, "segregation_energy_eV": 0.17}}], "lowest_form": {"segregation_energy_eV": {"r²SCAN": -0.81, "PBEsol": -0.83, "RPBE": -0.83}, "agreement": "The methods agree on the sign. In r²SCAN, PBEsol and RPBE the boundary binds the guest. They span 0.02 eV, or 2% of the largest."}, "cohesion": {"method": "The cell is parted at the weakest cut that was found for the clean boundary (others may be as weak) by 13 Å of vacuum, with a dipole correction, and relaxed. The change in the work of separation is the guest's energy on the faces less that in its lowest form at the boundary (Rice and Wang's measure), so a positive one strengthens it and a negative one embrittles it. This is ideal brittle parting, with no plasticity, and it matters only as far as the guest gathers there. r²SCAN relaxed 3 of the potential's forms on the faces. Some places that would also draw an added Mo atom out of the perfect crystal aren't counted for an added guest.", "lab_check": "This sort passed its lab check, of the sign of a guest's effect on cohesion in metals. Most of those measurements are loose, and the size of the change is unchecked.", "with_the_guest_in_its_lowest_form_on_or_just_under_either_face": {"form": "in place of Mo, 0.4 Å beyond the outermost plane of a face", "r²SCAN": {"site_without_the_guest": {"neighbours": "7 Mo at a mean 2.78 Å"}, "guest_off_that_site_A": 0.38, "guest_to_neighbours_A": {"Mo": [2.86, 2.87, 2.87, 2.89, 3.15, 3.15, 3.16]}, "largest_move_of_the_host_A": 0.11, "guest_Bader_charge_e": -0.5, "change_in_work_function_eV": 0.11, "segregation_energy_eV": -3.35}, "change_in_work_of_separation_eV_per_guest": {"r²SCAN": -2.53, "PBEsol": -2.42, "RPBE": -2.37}, "at_this_coverage": {"r²SCAN": {"J_m2": -0.44, "percent_of_the_clean_work": -9.5}}, "agreement": "The methods agree on the sign. In r²SCAN, PBEsol and RPBE it lowers the work of separation of the boundary. They span 0.16 eV, or 6% of the largest."}, "with_the_guest_left_where_that_cut_finds_it": {"form": "in place of Mo, in the outermost plane of a face", "r²SCAN": {"site_without_the_guest": {"neighbours": "9 Mo at a mean 2.80 Å"}, "guest_off_that_site_A": 0.53, "guest_to_neighbours_A": {"Mo": [2.79, 2.8, 2.82, 2.82, 3.05, 3.05, 3.06, 3.42, 3.42]}, "largest_move_of_the_host_A": 0.09, "guest_Bader_charge_e": -0.53, "change_in_work_function_eV": -0.04, "segregation_energy_eV": -2.49}, "change_in_work_of_separation_eV_per_guest": {"r²SCAN": -1.68, "PBEsol": -1.6, "RPBE": -1.56}, "at_this_coverage": {"r²SCAN": {"J_m2": -0.29, "percent_of_the_clean_work": -6.3}}, "agreement": "The methods agree on the sign. In r²SCAN, PBEsol and RPBE it lowers the work of this parting, which isn't the easiest. They span 0.12 eV, or 7% of the largest."}}, "structure": {"about": "The lowest form at the boundary, relaxed in r²SCAN, in Å, from the guest outwards. The boundary is normal to z.", "cell": [[8.912, 5.225, 0.0], [-8.912, 5.225, 0.0], [0.0, 0.0, 25.967]], "atoms": "Sb 0.00 0.00 0.00; Mo 2.27 -1.55 0.16; Mo -2.28 -1.55 0.16; Mo -2.28 1.32 -1.12; Mo 2.28 1.32 -1.12; Mo 2.24 1.07 1.47; Mo -2.24 1.07 1.46; Mo 0.00 -2.48 -1.66; Mo 0.00 0.38 -3.02; Mo 0.00 2.53 1.87; Mo 0.00 2.74 -1.68; Mo 0.00 -2.77 1.81; Mo 0.00 0.14 3.31; Mo 2.23 -1.04 -2.38; Mo -2.23 -1.04 -2.38; Mo 2.22 -1.31 2.71; Mo -2.23 -1.31 2.71; Mo 2.19 3.68 0.15; Mo -2.19 3.68 0.15; Mo 4.48 -0.17 -0.17; Mo -4.49 -0.17 -0.16; Mo -2.22 -3.90 -1.07; Mo 2.22 -3.90 -1.07; Mo 2.24 1.81 -3.71; Mo -2.24 1.81 -3.71; Mo 0.00 -2.00 -4.35; Mo 2.23 1.58 3.97; Mo -2.24 1.58 3.97; Mo 0.00 5.10 -0.16; Mo 0.00 -2.25 4.61; Mo -4.46 -2.49 -1.65; Mo 4.46 -2.49 -1.65; Mo 4.44 2.49 1.78; Mo -4.47 0.36 -3.00; Mo 4.47 0.36 -3.00; Mo -4.45 2.49 1.78; Mo 0.00 3.22 -4.34; Mo 0.00 2.99 4.60; Mo 2.23 -3.42 -3.70; Mo -2.23 -3.42 -3.70; Mo 4.45 0.13 3.27; Mo -4.45 0.14 3.27; Mo -2.23 -0.57 -5.03; Mo 2.23 -0.57 -5.03; Mo 0.00 -4.84 -2.99; Mo 0.00 0.86 -5.69; Mo 2.23 -0.81 5.32; Mo -2.24 -0.81 5.32; Mo 2.23 -3.65 3.97; Mo -2.24 -3.65 3.97; Mo 0.00 0.61 5.95; Mo 0.00 -5.07 3.25; Mo 4.45 -2.00 -4.34; Mo -4.46 -2.00 -4.34; Mo 4.45 -2.24 4.60; Mo -4.46 -2.24 4.60; Mo 6.66 1.08 1.45; Mo -6.67 1.08 1.45; Mo 2.23 2.28 -6.37; Mo -2.23 2.28 -6.37; Mo -6.69 -1.03 -2.35; Mo 6.69 -1.03 -2.35; Mo 0.00 -4.37 -5.69; Mo 0.00 -1.52 -7.04; Mo 4.46 0.85 -5.70; Mo 2.23 2.05 6.63; Mo -4.46 0.85 -5.70; Mo -2.23 2.05 6.63; Mo 6.67 -1.28 2.68; Mo -6.67 -1.28 2.67; Mo 2.23 -2.94 -6.37; Mo -2.23 -2.94 -6.37; Mo 4.45 0.62 5.96; Mo -4.46 0.62 5.96; Mo 0.00 -1.76 7.31; Mo 0.00 -4.61 5.95; Mo 2.22 -3.18 6.63; Mo -2.23 -3.18 6.63; Mo 0.00 3.71 -7.05; Mo 2.22 -0.09 -7.69; Mo -2.23 -0.09 -7.69; Mo 0.00 3.47 7.30; Mo 2.22 -0.33 7.98; Mo -2.23 -0.33 7.98; Mo 6.69 -0.57 -5.02; Mo -6.69 -0.57 -5.02; Mo 4.46 -1.51 -7.04; Mo -4.46 -1.51 -7.04; Mo 0.00 1.34 -8.40; Mo 6.68 -0.81 5.30; Mo -6.69 -0.81 5.30; Mo 0.00 1.10 8.66; Mo 4.45 -1.76 7.31; Mo -4.46 -1.76 7.31; Mo 0.00 -3.89 -8.40; Mo 0.00 -4.13 8.65; Mo 4.45 1.34 -8.40; Mo -4.46 1.34 -8.40; Mo 2.23 -2.48 -9.03; Mo -2.23 -2.48 -9.03; Mo 2.22 2.75 -9.03; Mo -2.23 2.75 -9.04; Mo 0.00 -1.03 -9.73; Mo 4.45 1.10 8.65; Mo -4.46 1.10 8.65; Mo 2.22 2.52 9.30; Mo -2.23 2.52 9.30; Mo 2.22 -2.70 9.30; Mo -2.23 -2.70 9.30; Mo 0.00 -1.27 10.01; Mo 6.68 -0.09 -7.69; Mo -6.69 -0.09 -7.69; Mo 6.68 -0.33 7.98; Mo -6.69 -0.33 7.98; Mo 2.22 0.40 -10.31; Mo -2.23 0.40 -10.31; Mo -0.01 4.19 -9.73; Mo 4.45 -1.03 -9.73; Mo -4.46 -1.03 -9.73; Mo 0.00 3.95 10.01; Mo 2.22 0.14 10.64; Mo -2.23 0.14 10.64; Mo 4.45 -1.27 10.01; Mo -4.46 -1.27 10.01; Mo 0.00 1.85 -11.22; Mo 0.00 1.58 11.34; Mo 0.00 -3.38 -11.22; Mo 2.22 -1.96 -11.53; Mo -2.23 -1.96 -11.53; Mo 0.00 -3.64 11.34; Mo 2.22 3.26 -11.53; Mo -2.23 3.26 -11.53; Mo 4.45 1.85 -11.22; Mo -4.46 1.85 -11.22; Mo 4.45 1.58 11.34; Mo -4.46 1.58 11.34; Mo 6.68 0.40 -10.31; Mo -6.69 0.40 -10.31; Mo 2.22 -2.21 11.92; Mo -2.23 -2.21 11.92; Mo 2.22 3.01 11.92; Mo -2.23 3.01 11.92; Mo 6.68 0.14 10.64; Mo -6.69 0.14 10.64; Mo 0.00 -0.76 12.83; Mo 2.22 0.65 -12.83; Mo -2.23 0.65 -12.83; Mo 0.00 4.46 12.83; Mo 4.45 -0.76 12.83; Mo -4.46 -0.76 12.83; Mo 6.68 0.65 -12.83; Mo -6.69 0.65 -12.83"}, "run_times": ["relaxations with the learned potential PET-MAD, which propose the guest's sites, 3 runs (128 to 152 atoms): 67 to 200 s each on 16 vCPUs (AMD EPYC, Intel Xeon).", "r²SCAN relaxation, 15 runs (128 to 152 atoms): 177 to 949 s each on 8 vCPUs (AMD EPYC, AMD EPYC 9755, Intel Xeon).", "r²SCAN single point, with a search for lower electronic states, in the DFT code, 11 runs (128 to 152 atoms): 340 to 2,141 s each on 16 vCPUs (AMD EPYC, Intel Xeon).", "PBEsol stresses of the perfect crystal, for its lattice, in the DFT code (1 atoms): 5 s on 16 vCPUs (AMD EPYC).", "PBEsol single point, with a search for lower electronic states, in the DFT code, 3 runs (128 to 152 atoms): 144 to 381 s each on 16 vCPUs (AMD EPYC, Intel Xeon).", "RPBE stresses of the perfect crystal, for its lattice, in the DFT code (1 atoms): 4 s on 16 vCPUs (AMD EPYC).", "RPBE single point, with a search for lower electronic states, in the DFT code, 3 runs (128 to 152 atoms): 100 to 844 s each on 16 vCPUs (AMD EPYC, Intel Xeon).", "PBEsol single point, with a search for lower electronic states, in the DFT code, 2 runs (152 atoms): 20 to 30 s each on one H200.", "RPBE single point, with a search for lower electronic states, in the DFT code, 2 runs (152 atoms): 21 to 26 s each on one H200.", "r²SCAN relaxation (152 atoms): 21 s on one H200.", "r²SCAN relaxation, 4 runs (152 to 153 atoms): 394 to 684 s each on 16 vCPUs (AMD EPYC, Intel Xeon).", "r²SCAN single point, with a search for lower electronic states, in the DFT code (152 atoms): 59 s on one H200.", "PBEsol single point, with a search for lower electronic states, in the DFT code, 2 runs (152 atoms): 32 to 33 s each on one H100.", "RPBE single point, with a search for lower electronic states, in the DFT code, 2 runs (152 atoms): 30 to 32 s each on one H100."]}